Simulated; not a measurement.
{"series": "Light impurities in V₂AlC, at C vacancies", "what_changes": "the guest", "about": "These values are gathered from the members' own records, and the series may have further members that aren't given here. A pair of members is compared in the methods that have both. The methods disagree on it if two put it in opposite orders, each by more than any stated margin, and it's otherwise too close to tell if one is within that margin. Signs are counted likewise. A percentage is null where the mean size is within the margin. Agreement between methods doesn't show that they're right.", "quantities": [{"quantity": "the static solution energy from the guest's element, with the removed atom going to its own pure element, in eV", "methods_and_checks": ["Calculated in VASP, in an ideal crystal, at r²SCAN's structures, which began from learned potentials' searches. The other methods are single points. We found no sound measurement for this sort of guest and host, so these values are unchecked."], "members": [{"member": "H", "note": "The guest's element is taken as H₂ gas.", "r²SCAN": 1.76, "r²SCAN+rVV10": 1.74, "PBEsol": 1.52, "RPBE": 1.69}, {"member": "B", "note": "The guest's element is taken as α-rhombohedral B.", "r²SCAN": 0.78, "r²SCAN+rVV10": 0.79, "PBEsol": 0.81, "RPBE": 0.72}, {"member": "N", "note": "The guest's element is taken as N₂ gas.", "r²SCAN": -1.22, "r²SCAN+rVV10": -1.37, "PBEsol": -1.45, "RPBE": -0.7}, {"member": "O", "note": "The guest's element is taken as O₂ gas.", "r²SCAN": -1.95, "r²SCAN+rVV10": -2.08, "PBEsol": -2.03, "RPBE": -1.37}, {"member": "F", "note": "The guest's element is taken as F₂ gas. The guest is hardly bound, or repelled, at the places tried near that vacancy, and one further off may bind it more.", "r²SCAN": 0.72, "r²SCAN+rVV10": 0.65, "PBEsol": 0.96, "RPBE": 1.21}, {"member": "Cl", "note": "The guest's element is taken as Cl₂ gas.", "r²SCAN": 3.8, "r²SCAN+rVV10": 3.63, "PBEsol": 3.33, "RPBE": 4.05}], "agreement": {"margin": 0.03, "all methods": {"on_each_member's_sign": {"agree": 6, "disagree": 0}, "on_each_pair's_order": {"agree": 14, "disagree": 1}}, "r²SCAN+rVV10 against r²SCAN": {"on_each_member's_sign": {"agree": 6, "disagree": 0}, "on_each_pair's_order": {"agree": 15, "disagree": 0}, "mean_difference": -0.0883, "mean_absolute_difference_as_percent_of_the_mean_size": 5.4, "mean_absolute_difference_in_changes_between_members_as_percent_of_their_mean_size": 3.6}, "PBEsol against r²SCAN": {"on_each_member's_sign": {"agree": 6, "disagree": 0}, "on_each_pair's_order": {"agree": 14, "disagree": 1}, "mean_difference": -0.125, "mean_absolute_difference_as_percent_of_the_mean_size": 12.6, "mean_absolute_difference_in_changes_between_members_as_percent_of_their_mean_size": 11.9}, "RPBE against r²SCAN": {"on_each_member's_sign": {"agree": 6, "disagree": 0}, "on_each_pair's_order": {"agree": 14, "disagree": 1}, "mean_difference": 0.285, "mean_absolute_difference_as_percent_of_the_mean_size": 19.3, "mean_absolute_difference_in_changes_between_members_as_percent_of_their_mean_size": 13.9}}}, {"quantity": "the static binding energy of an interstitial guest to the vacancy, positive where they attract, in eV", "methods_and_checks": ["Calculated in VASP, in an ideal crystal, at r²SCAN's structures, which began from learned potentials' searches. The other methods are single points. We found no sound measurement for this sort of guest and host, so these values are unchecked."], "members": [{"member": "H", "r²SCAN": 1.21, "r²SCAN+rVV10": 1.21, "PBEsol": 1.2, "RPBE": 1.14}, {"member": "B", "r²SCAN": 3.72, "r²SCAN+rVV10": 3.72, "PBEsol": 3.64, "RPBE": 3.45}, {"member": "N", "r²SCAN": 3.12, "r²SCAN+rVV10": 3.17, "PBEsol": 3.28, "RPBE": 2.86}, {"member": "O", "r²SCAN": 1.3, "r²SCAN+rVV10": 1.34, "PBEsol": 1.5, "RPBE": 1.15}, {"member": "F", "note": "The guest is hardly bound, or repelled, at the places tried near that vacancy, and one further off may bind it more.", "r²SCAN": -0.03, "r²SCAN+rVV10": -0.01, "PBEsol": -0.08, "RPBE": -0.21}, {"member": "Cl", "r²SCAN": 2.11, "r²SCAN+rVV10": 2.16, "PBEsol": 2.29, "RPBE": 1.78}], "agreement": {"margin": 0.03, "all methods": {"on_each_member's_sign": {"agree": 5, "disagree": 0, "too_close_to_tell": 1}, "on_each_pair's_order": {"agree": 14, "disagree": 0, "too_close_to_tell": 1}}, "r²SCAN+rVV10 against r²SCAN": {"on_each_member's_sign": {"agree": 5, "disagree": 0, "too_close_to_tell": 1}, "on_each_pair's_order": {"agree": 15, "disagree": 0}, "mean_difference": 0.0267, "mean_absolute_difference_as_percent_of_the_mean_size": 1.4, "mean_absolute_difference_in_changes_between_members_as_percent_of_their_mean_size": 1.7}, "PBEsol against r²SCAN": {"on_each_member's_sign": {"agree": 5, "disagree": 0, "too_close_to_tell": 1}, "on_each_pair's_order": {"agree": 15, "disagree": 0}, "mean_difference": 0.0667, "mean_absolute_difference_as_percent_of_the_mean_size": 5.9, "mean_absolute_difference_in_changes_between_members_as_percent_of_their_mean_size": 8.9}, "RPBE against r²SCAN": {"on_each_member's_sign": {"agree": 5, "disagree": 0, "too_close_to_tell": 1}, "on_each_pair's_order": {"agree": 14, "disagree": 0, "too_close_to_tell": 1}, "mean_difference": -0.21, "mean_absolute_difference_as_percent_of_the_mean_size": 11.0, "mean_absolute_difference_in_changes_between_members_as_percent_of_their_mean_size": 6.9}}}]}